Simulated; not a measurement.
{"material": "Fm-3m Mg₂Si(111) on I4₁/amd TiO₂(112)", "family": "junctions of semiconductors and insulators", "design": {"substrate": "TiO2 I4_1/amd", "film": "Mg2Si", "fit": 1}, "method": "One abrupt interface between two stoichiometric slabs in vacuum, at 0 K, with the film strained to the substrate. Indices are on the axes of each space group's standard setting. Each crystal was relaxed beforehand in r²SCAN+rVV10 in VASP. The learned potential PET-MAD ranked its faces and endings, and with D3 chose the arrangement, and but for magnetic metals and some other magnets set the film's thinning and inner displacements and each slab's far face, which DFT holds as they are. r²SCAN+rVV10 in our DFT code (PAW, 480 eV, dipole correction) relaxed up to 6 Å on each side of the interface, and the same atoms of each slab alone, for up to three pairs of endings. The values are those of the pair with the highest work of separation less the cost of its two cuts, which is the potential's less what the bare slabs gain in DFT. Band edges are those of the unstrained bulk crystals in HSE06, plus any spin–orbit shift from r²SCAN in VASP, lined up by the atoms' potentials in each slab's middle, and followed to the interface along any field there.", "check_against_measurements": {"summary": "The valence offsets were compared with published measurements on 103 pairs, whatever face was measured, and the conduction offsets on 40, many of them derived from measured gaps. They were 0.91 and 0.93 eV off (root mean square). Half of the valence offsets were within 0.38 eV, but 19 missed by over 1 eV, and the worst by 3.9 eV. Sorted afterwards, those with a face that is said to be made neutral by a partly filled plane, or with a warning of a field, did no better than predicting no change, and those with a gap of over 6 eV were about 1.2 eV off. The work and the dipole are unchecked. About a fifth of the library was added after this comparison: most of its magnets, ordered alloys and semimetals, every crystal of over 24 atoms, and those with Pr, Nd or a noble gas.", "properties": {"valence offset": {"bar": "missed, with a mean error in a change of 0.92 eV, against a bar of 0.35 and 1.76 for predicting no change", "least_change_taken_as_resolved": "0.95 eV"}, "conduction offset": {"bar": "missed, with a mean error in a change of 0.70 eV, against a bar of 0.35 and 1.42 for predicting no change", "least_change_taken_as_resolved": "0.95 eV"}}}, "known_limit": "Our DFT code often warns that a k-mesh, which is shifted off Γ, lacks the crystal's symmetry. For 107 bulk crystals with that warning, the HSE06 gaps were within 0.1 eV of VASP's. Its effect on the slabs is untested.", "warnings": ["Nothing tests how far the two crystals would react in time, or whether this interface could be grown. Other faces, endings or oxygen contents can give very different values."], "caution": "Some of these results are doubtful; see the notes after them.", "substrate": {"formula": "TiO2", "space_group": "I4_1/amd", "lattice_lengths_A": [3.785, 3.785, 9.516], "face": "(112)", "cells_in_the_ending": 1, "outer_planes_before_relaxing": "O₂, Ti₂ at 1.0 Å, O₂ at 1.9 Å, O₂ at 2.3 Å", "on_the_relaxed_bare_face": "each element's outermost atom lies at a depth of 0.0 Å for O and 1.0 Å for Ti", "hse06_gap_eV": 3.59, "r2scan_rvv10_gap_without_spin_orbit_coupling_eV": 2.48, "spin_orbit_coupling_included": false, "bare_ionisation_energy_eV": 8.76, "bare_electron_affinity_eV": 5.17}, "film": {"formula": "Mg2Si", "space_group": "Fm-3m", "lattice_lengths_A": [6.322, 6.322, 6.322], "face": "(111)", "cells_in_the_ending": 1, "outer_planes_before_relaxing": "Mg, Si at 0.9 Å, Mg at 1.8 Å", "on_the_relaxed_bare_face": "each element's outermost atom lies at a depth of 0.0 Å for Mg and 0.7 Å for Si", "note": "The lattice lengths are the unstrained crystal's, and the bare levels the strained film's.", "hse06_gap_eV": 0.54, "r2scan_rvv10_gap_without_spin_orbit_coupling_eV": 0.4, "spin_orbit_coupling_included": false, "bare_ionisation_energy_eV": 3.47, "bare_electron_affinity_eV": 2.94}, "fit": "5 cells of Mg₂Si(111) on 3 of TiO₂(112), with [1-21] along [3-1-1], in 87.7 Å² and 249 atoms; the film is strained by +2.9% and −1.5% in the plane and −0.1% along its normal", "values": {"valence_offset_eV": 3.45, "conduction_offset_eV": 0.39, "work_of_separation_J_per_m2": 0.97, "shortest_distance_across_A": 1.96, "interface_dipole_eV": -1.84, "alignment": "staggered (type II), with the lower conduction edge in TiO₂ and the higher valence edge in Mg₂Si"}, "standard_errors": {"valence_offset_eV": 0.2, "conduction_offset_eV": 0.2, "interface_dipole_eV": 0.2}, "definitions": {"valence_offset_eV": "The film's valence edge less the substrate's.", "conduction_offset_eV": "The film's conduction edge less the substrate's.", "work_of_separation_J_per_m2": "The energy to part the interface into two relaxed slabs, with the film still strained.", "shortest_distance_across_A": "The shortest distance between an atom of the substrate and one of the film.", "interface_dipole_eV": "How far joining raises the film's levels against the substrate's, from where a common vacuum level puts them.", "standard_errors": "Rough allowances for tied endings, a field in a slab, charge in r²SCAN's bands or a semimetal's gap on the k-mesh. They aren't statistical, and leave out the method's own error."}, "search": ["the learned potential PET-MAD, with D3's dispersion, relaxed 32 placings, and has a work of separation of 1.12 J/m² for this one", "TiO₂ ends, before relaxing and in one cell of its face, in O₂, Ti₂ at 1.0 Å, O₂ at 1.9 Å, O₂ at 2.3 Å", "Mg₂Si ends, before relaxing and in one cell of its face, in Mg, Si at 0.9 Å, Mg at 1.8 Å"], "other_endings": [], "bonding": "shortest distance across 1.96 Å (Mg–O, the film's atom first); contacts within 1.17 times their covalent radii and 0.7 Å of both atoms' shortest: Mg–O 6.8 per nm² at 1.96–2.11 Å", "structure": {"cell_A": [[5.353, 5.459, 0.0], [-10.706, 5.459, 0.0], [0.0, 0.0, 57.6]], "symbols": "O O Ti Ti O O O O Ti Ti O O O O Ti Ti O O O O Ti Ti O O O O Ti Ti O O O O Ti Ti O O O O Ti Ti O O O O Ti Ti O O O O Ti Ti O O O O Ti Ti O O O O Ti Ti O O O O Ti Ti O O O O Ti Ti O O O O Ti Ti O O O O Ti Ti O O O O Ti Ti O O O O Ti Ti O O O O Ti Ti O O O O Ti Ti O O O O Ti Ti O O O O Ti Ti O O O O Ti Ti O O O O Ti Ti O O O O Ti Ti O O Mg Si Mg Mg Si Mg Mg Si Mg Mg Si Mg Mg Si Mg Mg Si Mg Mg Si Mg Mg Si Mg Mg Si Mg Mg Si Mg Mg Si Mg Mg Si Mg Mg Si Mg Mg Si Mg Mg Si Mg Mg Si Mg Mg Si Mg Mg Si Mg Mg Si Mg Mg Si Mg Mg Si Mg Mg Si Mg Mg Si Mg Mg Si Mg Mg Si Mg Mg Si Mg Mg Si Mg Mg Si Mg Mg Si Mg Mg Si Mg Mg Si Mg Mg Si Mg Mg Si Mg Mg Si Mg Mg Si Mg", "substrate_atoms": 144, "positions_from_the_learned_potential_A": [[-6.62, 4.95, 7.04], [-0.08, 7.68, 7.04], [-1.13, 6.46, 8.02], [-5.57, 3.73, 8.02], [-5.29, 5.61, 9.02], [-1.41, 8.34, 9.02], [-4.02, 8.97, 9.28], [-2.67, 6.24, 9.28], [-9.29, 5.18, 10.3], [-2.76, 7.91, 10.3], [-8.02, 4.19, 11.27], [-4.03, 6.92, 11.27], [-1.36, 7.58, 11.65], [-5.33, 4.85, 11.65], [-6.69, 3.83, 12.62], [-0.0, 6.56, 12.62], [-5.35, 2.83, 13.59], [-1.34, 5.56, 13.59], [-4.01, 6.25, 13.98], [-2.68, 8.98, 13.98], [-4.01, 7.98, 14.95], [-8.03, 5.25, 14.95], [-2.68, 6.98, 15.92], [-4.01, 9.71, 15.92], [-6.69, 4.94, 16.31], [0.0, 7.67, 16.31], [-1.34, 6.67, 17.28], [-5.35, 3.94, 17.28], [0.0, 5.67, 18.25], [-1.34, 8.4, 18.25], [-4.01, 9.08, 18.64], [-2.68, 6.35, 18.64], [-9.37, 5.35, 19.61], [-2.68, 8.08, 19.61], [-7.95, 4.35, 20.56], [-4.06, 7.08, 20.6], [-1.36, 7.68, 21.02], [-5.32, 4.97, 20.99], [-6.6, 3.98, 21.91], [-0.06, 6.74, 21.95], [-5.35, 2.91, 23.04], [-1.32, 5.64, 23.09], [-4.02, 6.29, 23.18], [-2.73, 9.08, 23.07], [-3.89, 8.2, 24.05], [-8.17, 5.44, 24.22], [-2.93, 7.08, 25.26], [-3.76, 9.62, 25.26], [4.09, 4.95, 7.04], [-5.43, 7.68, 7.04], [-6.48, 6.46, 8.02], [-5.57, 9.19, 8.02], [0.07, 0.15, 9.02], [-6.76, 8.34, 9.02], [1.33, 3.52, 9.28], [-8.03, 6.24, 9.28], [1.42, 5.18, 10.3], [-8.11, 7.91, 10.3], [2.69, 4.19, 11.27], [1.33, 1.46, 11.27], [-6.72, 7.58, 11.65], [-5.33, 10.31, 11.65], [-6.69, 9.29, 12.62], [-5.35, 6.56, 12.62], [-5.35, 8.29, 13.59], [-6.69, 5.56, 13.59], [-9.37, 6.25, 13.98], [2.68, 3.52, 13.98], [1.34, 2.52, 14.95], [2.68, 5.25, 14.95], [-8.03, 6.98, 15.92], [1.34, 4.25, 15.92], [4.01, 4.94, 16.31], [-5.35, 7.67, 16.31], [-6.69, 6.67, 17.28], [-5.35, 9.4, 17.28], [-5.35, 5.67, 18.25], [-6.69, 8.4, 18.25], [1.34, 3.62, 18.64], [-8.03, 6.35, 18.64], [1.34, 5.35, 19.61], [-8.03, 8.08, 19.61], [2.7, 4.34, 20.62], [1.3, 1.6, 20.62], [-6.74, 7.68, 21.0], [-5.31, 10.4, 21.01], [-6.65, 9.46, 21.91], [-5.43, 6.71, 21.9], [-5.47, 8.34, 23.02], [-6.64, 5.61, 23.04], [-9.42, 6.29, 23.29], [2.67, 3.55, 23.28], [1.45, 2.72, 24.25], [2.52, 5.39, 24.19], [-8.08, 7.0, 25.24], [1.27, 4.31, 25.24], [-1.26, 4.95, 7.04], [-0.08, 2.22, 7.04], [-1.13, 1.0, 8.02], [-0.22, 3.73, 8.02], [0.07, 5.61, 9.02], [-1.41, 2.88, 9.02], [-4.02, 3.52, 9.28], [2.68, 6.24, 9.28], [-3.93, 5.18, 10.3], [-2.76, 2.45, 10.3], [-2.67, 4.19, 11.27], [1.33, 6.92, 11.27], [-1.36, 2.12, 11.65], [0.02, 4.85, 11.65], [-1.34, 3.83, 12.62], [-0.0, 1.1, 12.62], [-0.0, 2.83, 13.59], [4.01, 5.56, 13.59], [1.34, 6.25, 13.98], [-2.68, 3.52, 13.98], [-4.01, 2.52, 14.95], [-2.68, 5.25, 14.95], [-2.68, 1.52, 15.92], [-4.01, 4.25, 15.92], [-1.34, 4.94, 16.31], [-0.0, 2.21, 16.31], [-1.34, 1.21, 17.28], [0.0, 3.94, 17.28], [-0.0, 0.21, 18.25], [-1.34, 2.94, 18.25], [-4.01, 3.62, 18.64], [2.68, 6.35, 18.64], [-4.01, 5.35, 19.61], [-2.68, 2.62, 19.61], [-2.64, 4.34, 20.62], [1.31, 7.07, 20.63], [-1.36, 2.25, 21.01], [0.03, 4.98, 21.04], [-1.28, 4.02, 21.94], [-0.06, 1.26, 21.93], [-0.05, 2.89, 23.04], [4.02, 5.61, 22.97], [1.31, 6.32, 23.3], [-2.65, 3.58, 23.25], [-3.76, 2.66, 24.22], [-2.87, 5.49, 24.27], [-2.44, 1.41, 25.2], [-3.96, 4.2, 25.26], [-9.43, 5.43, 50.56], [-5.86, 9.07, 49.9], [-1.22, 0.7, 48.91], [-5.86, 9.1, 47.14], [-1.22, 0.72, 46.21], [-9.43, 5.44, 45.31], [-1.22, 0.73, 43.49], [-9.43, 5.45, 42.58], [-5.86, 9.08, 41.67], [-9.43, 5.46, 39.84], [-5.86, 9.09, 38.94], [-1.22, 0.71, 38.02], [-5.86, 9.1, 36.2], [-1.22, 0.72, 35.29], [-9.43, 5.44, 34.38], [-1.22, 0.73, 32.55], [-9.43, 5.44, 31.67], [-5.88, 9.08, 30.62], [-9.45, 5.44, 28.82], [-5.9, 9.16, 27.86], [-1.42, 1.0, 26.96], [-1.93, 3.25, 50.56], [1.63, 6.88, 49.9], [-4.43, 3.98, 48.91], [1.64, 6.91, 47.14], [-4.43, 4.0, 46.21], [-1.94, 3.26, 45.31], [-4.43, 4.0, 43.49], [-1.93, 3.27, 42.58], [1.63, 6.9, 41.67], [-1.93, 3.27, 39.84], [1.64, 6.91, 38.94], [-4.43, 3.99, 38.02], [1.64, 6.91, 36.2], [-4.43, 4.0, 35.29], [-1.94, 3.26, 34.38], [-4.43, 4.0, 32.55], [-1.93, 3.26, 31.71], [1.61, 6.91, 30.75], [-1.88, 3.32, 28.93], [1.57, 6.95, 28.12], [-4.38, 4.09, 27.19], [2.35, 4.34, 50.56], [0.56, 2.52, 49.9], [-0.15, 5.07, 48.91], [0.57, 2.55, 47.14], [-0.15, 5.09, 46.21], [2.35, 4.35, 45.31], [-0.15, 5.09, 43.49], [2.35, 4.36, 42.58], [0.56, 2.53, 41.67], [2.35, 4.37, 39.84], [0.57, 2.54, 38.94], [-0.15, 5.08, 38.02], [0.57, 2.55, 36.2], [-0.15, 5.09, 35.29], [2.35, 4.35, 34.38], [-0.15, 5.09, 32.55], [2.35, 4.35, 31.68], [0.56, 2.51, 30.71], [2.39, 4.41, 28.9], [0.55, 2.5, 28.05], [0.17, 4.95, 26.91], [-5.15, 6.53, 50.56], [-6.93, 4.7, 49.9], [-7.65, 7.25, 48.91], [-6.93, 4.73, 47.14], [-7.64, 7.27, 46.21], [-5.15, 6.54, 45.31], [-7.64, 7.28, 43.49], [-5.14, 6.54, 42.58], [-6.93, 4.72, 41.67], [-5.14, 6.55, 39.84], [-6.93, 4.72, 38.94], [-7.65, 7.26, 38.02], [-6.93, 4.73, 36.2], [-7.64, 7.27, 35.29], [-5.15, 6.54, 34.38], [-7.64, 7.28, 32.55], [-5.13, 6.55, 31.66], [-6.92, 4.75, 30.68], [-5.05, 6.63, 28.8], [-6.88, 4.75, 28.03], [-7.64, 7.26, 27.14], [-0.86, 7.62, 50.56], [-2.65, 5.79, 49.9], [-3.36, 8.35, 48.91], [-2.64, 5.82, 47.14], [-3.36, 8.36, 46.21], [-0.87, 7.63, 45.31], [-3.36, 8.37, 43.49], [-0.86, 7.64, 42.58], [-2.65, 5.81, 41.67], [-0.86, 7.64, 39.84], [-2.65, 5.82, 38.94], [-3.36, 8.36, 38.02], [-2.64, 5.82, 36.2], [-3.36, 8.36, 35.29], [-0.87, 7.63, 34.38], [-3.36, 8.37, 32.55], [-0.87, 7.64, 31.71], [-2.62, 5.79, 30.71], [-0.87, 7.68, 28.91], [-2.5, 5.79, 28.05], [-3.21, 8.4, 26.91]], "relaxed_positions_A": [[-6.62, 4.95, 7.04], [-0.08, 7.68, 7.04], [-1.13, 6.46, 8.02], [-5.57, 3.73, 8.02], [-5.29, 5.61, 9.02], [-1.41, 8.34, 9.02], [-4.02, 8.97, 9.28], [-2.67, 6.24, 9.28], [-9.29, 5.18, 10.3], [-2.76, 7.91, 10.3], [-8.02, 4.19, 11.27], [-4.03, 6.92, 11.27], [-1.36, 7.58, 11.65], [-5.33, 4.85, 11.65], [-6.69, 3.83, 12.62], [0.0, 6.56, 12.62], [-5.35, 2.83, 13.59], [-1.34, 5.56, 13.59], [-4.01, 6.25, 13.98], [-2.68, 8.98, 13.98], [-4.01, 7.98, 14.95], [-8.03, 5.25, 14.95], [-2.68, 6.98, 15.92], [-4.01, 9.71, 15.92], [-6.69, 4.94, 16.31], [0.0, 7.67, 16.31], [-1.34, 6.67, 17.28], [-5.35, 3.94, 17.28], [0.0, 5.67, 18.25], [-1.34, 8.4, 18.25], [-4.01, 9.08, 18.64], [-2.68, 6.35, 18.64], [-9.37, 5.35, 19.61], [-2.68, 8.08, 19.61], [-7.97, 4.35, 20.57], [-4.05, 7.08, 20.6], [-1.35, 7.71, 21.01], [-5.33, 4.99, 20.99], [-6.62, 4.0, 21.91], [-0.05, 6.75, 21.94], [-5.34, 2.94, 23.03], [-1.32, 5.67, 23.08], [-4.03, 6.29, 23.21], [-2.71, 9.07, 23.12], [-3.9, 8.21, 24.07], [-8.16, 5.44, 24.22], [-2.91, 7.07, 25.27], [-3.79, 9.62, 25.28], [4.09, 4.95, 7.04], [-5.43, 7.68, 7.04], [-6.48, 6.46, 8.02], [-5.57, 9.19, 8.02], [0.07, 0.15, 9.02], [-6.76, 8.34, 9.02], [1.33, 3.52, 9.28], [-8.03, 6.24, 9.28], [1.42, 5.18, 10.3], [-8.11, 7.91, 10.3], [2.69, 4.19, 11.27], [1.33, 1.46, 11.27], [-6.72, 7.58, 11.65], [-5.33, 10.31, 11.65], [-6.69, 9.29, 12.62], [-5.35, 6.56, 12.62], [-5.35, 8.29, 13.59], [-6.69, 5.56, 13.59], [-9.37, 6.25, 13.98], [2.68, 3.52, 13.98], [1.34, 2.52, 14.95], [2.68, 5.25, 14.95], [-8.03, 6.98, 15.92], [1.34, 4.25, 15.92], [4.01, 4.94, 16.31], [-5.35, 7.67, 16.31], [-6.69, 6.67, 17.28], [-5.35, 9.4, 17.28], [-5.35, 5.67, 18.25], [-6.69, 8.4, 18.25], [1.34, 3.62, 18.64], [-8.03, 6.35, 18.64], [1.34, 5.35, 19.61], [-8.03, 8.08, 19.61], [2.69, 4.34, 20.61], [1.32, 1.61, 20.62], [-6.73, 7.7, 20.98], [-5.32, 10.42, 21.0], [-6.66, 9.47, 21.9], [-5.42, 6.72, 21.89], [-5.45, 8.36, 23.01], [-6.66, 5.64, 23.02], [-9.43, 6.29, 23.32], [2.67, 3.56, 23.28], [1.45, 2.73, 24.25], [2.53, 5.41, 24.17], [-8.07, 7.0, 25.25], [1.28, 4.32, 25.24], [-1.26, 4.95, 7.04], [-0.08, 2.22, 7.04], [-1.13, 1.0, 8.02], [-0.22, 3.73, 8.02], [0.07, 5.61, 9.02], [-1.41, 2.88, 9.02], [-4.02, 3.52, 9.28], [2.68, 6.24, 9.28], [-3.93, 5.18, 10.3], [-2.76, 2.45, 10.3], [-2.67, 4.19, 11.27], [1.33, 6.92, 11.27], [-1.36, 2.12, 11.65], [0.02, 4.85, 11.65], [-1.34, 3.83, 12.62], [0.0, 1.1, 12.62], [0.0, 2.83, 13.59], [4.01, 5.56, 13.59], [1.34, 6.25, 13.98], [-2.68, 3.52, 13.98], [-4.01, 2.52, 14.95], [-2.68, 5.25, 14.95], [-2.68, 1.52, 15.92], [-4.01, 4.25, 15.92], [-1.34, 4.94, 16.31], [0.0, 2.21, 16.31], [-1.34, 1.21, 17.28], [0.0, 3.94, 17.28], [0.0, 0.21, 18.25], [-1.34, 2.94, 18.25], [-4.01, 3.62, 18.64], [2.68, 6.35, 18.64], [-4.01, 5.35, 19.61], [-2.68, 2.62, 19.61], [-2.65, 4.35, 20.61], [1.32, 7.07, 20.62], [-1.35, 2.27, 21.01], [0.03, 5.0, 21.03], [-1.29, 4.02, 21.93], [-0.04, 1.28, 21.93], [-0.04, 2.91, 23.03], [4.02, 5.63, 22.95], [1.31, 6.34, 23.3], [-2.64, 3.61, 23.27], [-3.79, 2.69, 24.2], [-2.85, 5.5, 24.26], [-2.46, 1.41, 25.19], [-3.95, 4.19, 25.27], [-9.41, 5.45, 50.61], [-5.85, 9.08, 49.96], [-1.2, 0.72, 48.96], [-5.84, 9.11, 47.19], [-1.2, 0.73, 46.26], [-9.41, 5.46, 45.36], [-1.2, 0.74, 43.54], [-9.41, 5.46, 42.63], [-5.84, 9.1, 41.72], [-9.41, 5.47, 39.9], [-5.84, 9.1, 38.99], [-1.2, 0.73, 38.07], [-5.84, 9.11, 36.25], [-1.2, 0.73, 35.34], [-9.41, 5.46, 34.43], [-1.2, 0.74, 32.6], [-9.41, 5.45, 31.69], [-5.85, 9.09, 30.69], [-9.44, 5.44, 28.87], [-5.87, 9.14, 27.92], [-1.42, 1.01, 26.94], [-1.92, 3.26, 50.61], [1.65, 6.9, 49.96], [-4.42, 3.99, 48.96], [1.66, 6.93, 47.19], [-4.41, 4.01, 46.26], [-1.92, 3.27, 45.36], [-4.41, 4.01, 43.54], [-1.91, 3.28, 42.63], [1.65, 6.91, 41.72], [-1.91, 3.29, 39.9], [1.65, 6.92, 38.99], [-4.42, 4.0, 38.07], [1.66, 6.93, 36.25], [-4.41, 4.01, 35.34], [-1.92, 3.27, 34.43], [-4.41, 4.01, 32.6], [-1.91, 3.26, 31.73], [1.63, 6.91, 30.79], [-1.88, 3.3, 28.98], [1.57, 6.95, 28.13], [-4.36, 4.08, 27.2], [2.37, 4.36, 50.61], [0.58, 2.53, 49.96], [-0.13, 5.08, 48.96], [0.59, 2.56, 47.19], [-0.13, 5.1, 46.26], [2.36, 4.36, 45.36], [-0.13, 5.11, 43.54], [2.37, 4.37, 42.63], [0.58, 2.54, 41.72], [2.37, 4.38, 39.9], [0.58, 2.55, 38.99], [-0.13, 5.09, 38.07], [0.59, 2.56, 36.25], [-0.13, 5.1, 35.34], [2.36, 4.36, 34.43], [-0.13, 5.11, 32.6], [2.36, 4.36, 31.7], [0.58, 2.51, 30.75], [2.38, 4.4, 28.94], [0.56, 2.49, 28.05], [0.19, 4.93, 26.9], [-5.13, 6.54, 50.61], [-6.92, 4.71, 49.96], [-7.63, 7.27, 48.96], [-6.91, 4.74, 47.19], [-7.62, 7.28, 46.26], [-5.13, 6.55, 45.36], [-7.62, 7.29, 43.54], [-5.13, 6.56, 42.63], [-6.91, 4.73, 41.72], [-5.12, 6.56, 39.9], [-6.91, 4.74, 38.99], [-7.63, 7.28, 38.07], [-6.91, 4.74, 36.25], [-7.62, 7.28, 35.34], [-5.13, 6.55, 34.43], [-7.62, 7.29, 32.6], [-5.11, 6.56, 31.67], [-6.9, 4.75, 30.73], [-5.05, 6.62, 28.86], [-6.87, 4.74, 28.03], [-7.61, 7.27, 27.14], [-0.85, 7.63, 50.61], [-2.63, 5.8, 49.96], [-3.34, 8.36, 48.96], [-2.62, 5.83, 47.19], [-3.34, 8.38, 46.26], [-0.85, 7.64, 45.36], [-3.34, 8.38, 43.54], [-0.84, 7.65, 42.63], [-2.63, 5.82, 41.72], [-0.84, 7.65, 39.9], [-2.63, 5.83, 38.99], [-3.35, 8.37, 38.07], [-2.63, 5.83, 36.25], [-3.34, 8.38, 35.34], [-0.85, 7.64, 34.43], [-3.34, 8.38, 32.6], [-0.85, 7.65, 31.73], [-2.59, 5.79, 30.76], [-0.86, 7.67, 28.96], [-2.47, 5.78, 28.06], [-3.18, 8.4, 26.89]], "largest_force_eV_per_A": 0.022}, "notes_on_the_results": {"warnings": ["The slab of TiO₂ carries a field, by which its levels are put 0.27 eV lower at the interface than in its middle. The values are less sure for that.", "In r²SCAN's narrower gaps the two crystals' bands overlap, so charge that passes between them may make the offsets too small."]}, "run_times": ["structure search with the learned potential PET-MAD and D3 (249 atoms): 355 s on 16 vCPUs (Intel Xeon).", "r²SCAN+rVV10 potentials and edges of a bulk crystal in our DFT code, 2 runs (3 to 6 atoms): 5 to 7 s each on 16 vCPUs (AMD EPYC, Intel Xeon).", "HSE06 band edges of a bulk crystal in our DFT code, 2 runs (3 to 6 atoms): 7 to 8 s each on 16 vCPUs (AMD EPYC).", "r²SCAN+rVV10 relaxation of a slab in our DFT code, 3 runs (105 to 249 atoms): 34 to 506 s each on 16 vCPUs (AMD EPYC, Intel Xeon).", "r²SCAN+rVV10 single point of a slab in our DFT code, 3 runs (105 to 249 atoms): 51 to 305 s each on 16 vCPUs (AMD EPYC)."]}